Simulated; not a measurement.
{"film": "amorphous Ga–Zn oxide (Ga:Zn = 1:2)", "defect": "one added O", "series": "Added O atoms in amorphous Ga–Zn oxide (Ga:Zn = 1:2), from site to site", "method": "Plane-wave PAW DFT in our DFT code, at the one k-point (¼, ¼, ¼) and at the film's own fixed lattice. r²SCAN found the structures, with the middle of a smooth cutoff at 330 eV in the searches and then at 540 eV. HSE06, DD-PBE0 and HISS are single points at those structures, at 510 eV. DD-PBE0 has 1/ε∞ = 0.302 of exact exchange, by the film's calculated ε∞, and HISS is a double range-separated hybrid. An even number of electrons was relaxed without spin, and then tested for a lower magnetic state in r²SCAN, but in the hybrids only at a peroxide's saddles with a narrow gap. \"HSE06, relaxed\" is no single point, but has each structure converged again in HSE06. At each charge DFT relaxed starting structures about the site. Where a first round of those gave a form of the wanted sort, with an even number of electrons, a learned potential proposed more. The lowest form of that sort was taken, which needn't be the lowest in the cell. Where hops were searched, it then settled, step by step, into any lower minimum that it reaches with its charge kept, either over less than 0.2 eV or, if that minimum is no hop away, by a way no higher than its lowest hop. The film wasn't annealed about it. At −2 the added O is an oxide ion like the rest, and is taken to be the one that is left over when all O are matched to the perfect film's sites by the least movement. At 0 two O are bonded, as a peroxide. The first starts lay within about 3.5 Å of the chosen O, and were followed wherever they relaxed to. The charge −1, which has one hole within 4.2 Å of the added O, was searched from their forms. A single hole counts as trapped if two atoms have at least 0.45 of its spin in r²SCAN, by Hirshfeld's moments. r²SCAN tends to spread a hole, and to distort the film too little about it. It may find none where a hybrid would, and the hybrids' single points may bind one too weakly. That, or a missed form, would make the correlation energy U too low. So a hole was also relaxed in HSE06 directly, with the metals pushed back from one O near the defect, and the spin set there. It began from r²SCAN's lowest minimum, or from the form with no hole, and r²SCAN's starts may include its result. In \"HSE06, relaxed\", levels and comparisons between sites take the lower of the two forms, unless that hole went over 4.2 Å away. Where it's over 0.1 eV the lower, those comparisons leave out the other methods' values that involve this charge, as a film's means always do. They leave out those values in every method where HSE06's hole didn't stay at the defect, and r²SCAN's lies over 0.2 eV above one that spread or went elsewhere. A hop moves the defect by over 1.5 Å, or changes which anions are bonded to each other. It keeps its charge all the way, and in r²SCAN has a barrier back of at least 0.15 eV. Ways on which the charge leaves for a band weren't aimed at, and don't count. An oxide ion often moves by pushing on the next, so any O within 3 Å of it may make that move. But where the spare's own place moves no more than 1.5 Å, it's called a rearrangement, and isn't ranked among the ion's hops. A peroxide's paths were searched without spin, so a lower one on which its two holes part would be missed. A hop's barrier is r²SCAN's highest saddle over the start, with no zero-point energy or correction for images. Where it has several, those within 0.1 eV of that one were tested too, and some lower ones, as where its prefactor is large. So was every saddle at which a peroxide's bond is over 1.6 Å long, or shared with a third O, as the hybrids raise those. Its rate adds the waiting time over any of them that lengthens the wait by a quarter or more in some method. An untested one may still be the slowest. A rate is along that one way, and counts no time in any minimum but the start. A hop's end may fall further. A single hop may be undone, so these aren't the activation energies of diffusion. Climbing-image nudged elastic bands (NEBs) ran towards the likeliest neighbouring minima. A saddle was sought at each hump, and any that converged was relaxed down both sides, until saddles, or NEBs with no hump, joined the two ends, or a few rounds had run. The lowest hops found are given, with each sort of end in turn. Rates are from harmonic transition-state theory with quantum modes and no thermal expansion, times Skodje and Truhlar's tunnelling factor for a parabolic barrier. A prefactor is one saddle's rate divided by exp(−barrier/kT), so it includes the zero-point energy, which the barrier leaves out. Every method's rate has r²SCAN's prefactor, in which any other mode within 15 cm⁻¹ of zero counts as 15. The modes are the whole cell's, at the lower cutoff. Structures and charges are r²SCAN's. A way that was still unjoined after a few rounds of NEBs was dropped, unless those put it under every joined hop, in which case more were run. In, Ga and Zn count as bonded to O, F or N within 2.65, 2.35 and 2.5 Å, and to Cl within 0.35 more. Two anions are bonded within 2.1 Å, or 2.3 with Cl. A metal's count of O leaves out an added O₂. Its bond to O is broken or made if it passes that length by 0.15 Å on both sides.", "film's_making": "The film is modelled by 7 cubic, periodic and stoichiometric cells of 156 atoms, with no surface and no hydrogen of their own. A learned potential cooled each from a melt, at 30 K/ps from 1,900 to 700 K, at no pressure. Most compositions were cooled more slowly, but those like this one then tend to crystallise. 1 more of this film's cells was dropped for beginning to crystallise. r²SCAN relaxed the cells to zero pressure, though a cube keeps a shear stress of about 1 GPa, and aged them: it put a vacancy (neutral, and +2) or a proton at each O, or a hydride beside each metal atom, relaxed, undid that and relaxed again, and kept any form that was over 0.04 eV lower with no O–O or metal–metal bond. A wider search can still find lower ones. A sputtered or ALD film isn't made so, and its structure may differ.", "known_errors": "At 14 sites of seven such defects in two compositions, r²SCAN's search was repeated with about twice the starts and paths. Two, of F and Cl in an O's place, found lower starts and hadn't ended. Of the others' 14 lowest barriers, eight stayed within 0.05 eV, and six fell, by 3 to 23%, so a lower hop is often missed. Converged again in cells four times as large, in r²SCAN at the lower cutoff, 13 barriers moved by 0.06 eV (root mean square; 4% of their mean), and one of them by about 20%. Another, which moves 26 atoms, didn't converge there. At the same structures, 94 r²SCAN barriers, none of them O₂'s, differed in VASP by 0.05 eV (root mean square; 4% of their mean), and the oxide ion's by 9%. Against the RPA at the same structures, 131 barriers of F, Cl, N₂ and the oxide ion differed by 8% in r²SCAN, 4% in HSE06, 5% in DD-PBE0 and 14% in HISS (root mean squares, over their mean of 1.3 eV). But 31 of a peroxide were on average 5% under the RPA's in r²SCAN, and 28% over it in HSE06, 33% in DD-PBE0 and 55% in HISS. These defects' prefactors weren't tested, and nor was the harmonic approximation.", "lab_check": "We know of no measured barrier or rate that is surely this defect's, so these values are unchecked.", "cell": {"atoms": "Ga24 Zn48 O84", "side_Å": 12.61, "film's_density_g/cm³": 5.14}, "site": "cell 3, site 124, an O that was chosen at random, apart from its cell's others", "charges": [{"charge": "−2", "start": {"it_is": "an oxide ion", "its_anions": [{"atom": "O", "its_metals_(and_how_many_O_each_has)": "Ga at 1.88 Å (5 O), Zn at 1.95 Å (4 O), Ga at 2.03 Å (5 O), Zn at 2.47 Å (6 O)", "Bader_charge_e": -1.32}]}, "other_charges'_lowest_forms,_with_electrons_at_the_conduction_edge": {"0": {"away_Å": 2.2, "over_this_start,_with_that_move_but_no_barrier_eV": {"r²SCAN": 1.71, "HSE06": 2.1, "DD-PBE0": 3.11, "HISS": 2.8, "HSE06, relaxed": 2.14}}, "−1": {"away_Å": 0.5, "over_this_start,_with_that_move_but_no_barrier_eV": {"r²SCAN": 1.18, "HSE06": 1.61, "DD-PBE0": 2.14, "HISS": 2.04, "HSE06, relaxed": 1.61}}}, "search": "22 relaxations at neighbouring places, 16 NEBs and 19 saddles, some of which may be the same", "hops": [{"hop": "the spare oxide ion moves on", "the_spare's_place_moves,_whichever_O_takes_it,_by_Å": 3.58, "saddles_on_the_way": 2, "film's_change": {"furthest_move": "O by 1.71 Å", "move_over_0.5_Å": "2 O and 2 Zn", "bonds_broken": "1 Ga–O and 6 Zn–O", "bonds_made": "3 Zn–O"}, "saddle": {"its_unstable_mode_moves_most": "O", "moving_O's_metals": "Zn at 1.86 Å (4 O), Zn at 1.96 Å (4 O), Zn at 2.02 Å (4 O)", "atoms_within_3.5_Å_of_the_moving_O_xyz": "O 0.00 0.00 0.00; Zn -1.71 0.61 -0.39; Zn 1.60 0.96 -0.62; Zn 0.87 0.20 1.82; Zn 0.33 -1.46 -2.27; O 2.64 0.21 0.86; O 1.60 0.26 -2.41; O -1.76 -1.10 2.23; O 1.74 -2.37 -1.01; O -1.43 1.75 -2.13; Zn -0.31 2.89 1.12; O -0.10 1.71 2.64; O 1.25 2.88 -0.28; Zn -1.90 0.79 2.57; O 1.11 -1.55 2.71; Ga 0.07 1.19 -3.12; Zn 2.79 -1.77 0.52; O -2.85 1.48 0.93; O -3.08 -0.59 -1.18; O -1.00 -2.86 -1.69", "imaginary_wavenumber_cm⁻¹": 53}, "end": {"it_is": "an oxide ion", "its_anions": [{"atom": "O", "its_metals_(and_how_many_O_each_has)": "Zn at 1.87 Å (4 O), Zn at 1.97 Å (4 O), Zn at 2.06 Å (4 O), Zn at 2.08 Å (5 O)", "Bader_charge_e": -1.3}]}, "end_over_the_start_eV": {"r²SCAN": 0.22, "HSE06": 0.24, "DD-PBE0": 0.25, "HISS": 0.22, "HSE06, relaxed": 0.24}, "barrier_eV": {"r²SCAN": 0.44, "HSE06": 0.49, "DD-PBE0": 0.51, "HISS": 0.5, "HSE06, relaxed": 0.49}, "barrier's_range_across_methods": {"eV": 0.07, "percent_of_their_mean": 14}, "zero-point_change_eV": -0.01, "rates": {"100 °C": {"prefactor_THz": 10.0, "log10_of_the_rate_per_second": {"r²SCAN": 7.0, "HSE06": 6.4, "DD-PBE0": 6.1, "HISS": 6.2, "HSE06, relaxed": 6.4}, "range_in_decades": 0.9}, "250 °C": {"prefactor_THz": 10.0, "log10_of_the_rate_per_second": {"r²SCAN": 8.8, "HSE06": 8.3, "DD-PBE0": 8.1, "HISS": 8.2, "HSE06, relaxed": 8.3}, "range_in_decades": 0.6}, "400 °C": {"prefactor_THz": 10.0, "log10_of_the_rate_per_second": {"r²SCAN": 9.7, "HSE06": 9.3, "DD-PBE0": 9.2, "HISS": 9.3, "HSE06, relaxed": 9.3}, "range_in_decades": 0.5}}}, {"hop": "the spare oxide ion moves on", "the_spare's_place_moves,_whichever_O_takes_it,_by_Å": 4.55, "saddles_on_the_way": 1, "film's_change": {"furthest_move": "O by 2.14 Å", "move_over_0.5_Å": "3 O and 2 Zn", "bonds_broken": "2 Ga–O and 2 Zn–O", "bonds_made": "1 Ga–O and 2 Zn–O"}, "saddle": {"its_unstable_mode_moves_most": "O", "moving_O's_metals": "Zn at 1.98 Å (4 O), Zn at 2.02 Å (5 O), Ga at 2.09 Å (5 O), Zn at 2.47 Å (5 O)", "atoms_within_3.5_Å_of_the_moving_O_xyz": "O 0.00 0.00 0.00; Zn -0.26 1.32 -1.45; Zn -1.96 -0.25 0.40; Ga 0.41 0.69 1.93; Zn 0.65 -2.17 -0.97; O -1.39 0.90 2.28; O -2.35 -0.84 -1.46; O 2.07 1.51 1.40; O 0.78 -1.05 2.63; O -1.95 -1.96 1.54; O 1.39 2.45 -1.50; O 2.57 -1.70 -1.42; Ga 1.71 2.95 0.23; O -1.71 2.65 -1.34; O -0.46 0.72 -3.33; Ga -1.45 -0.84 -3.05", "imaginary_wavenumber_cm⁻¹": 102}, "end": {"it_is": "an oxide ion", "its_anions": [{"atom": "O", "its_metals_(and_how_many_O_each_has)": "Zn at 1.93 Å (5 O), Zn at 2.00 Å (4 O), Zn at 2.07 Å (4 O), Ga at 2.08 Å (5 O)", "Bader_charge_e": -1.31}]}, "end_over_the_start_eV": {"r²SCAN": 0.31, "HSE06": 0.31, "DD-PBE0": 0.31, "HISS": 0.29, "HSE06, relaxed": 0.3}, "barrier_eV": {"r²SCAN": 0.76, "HSE06": 0.82, "DD-PBE0": 0.89, "HISS": 1.06, "HSE06, relaxed": 0.82}, "barrier's_range_across_methods": {"eV": 0.3, "percent_of_their_mean": 34}, "zero-point_change_eV": -0.08, "rates": {"100 °C": {"prefactor_THz": 130.0, "log10_of_the_rate_per_second": {"r²SCAN": 3.8, "HSE06": 3.1, "DD-PBE0": 2.1, "HISS": -0.2, "HSE06, relaxed": 3.1}, "range_in_decades": 4.0}, "250 °C": {"prefactor_THz": 94.0, "log10_of_the_rate_per_second": {"r²SCAN": 6.6, "HSE06": 6.1, "DD-PBE0": 5.4, "HISS": 3.8, "HSE06, relaxed": 6.1}, "range_in_decades": 2.9}, "400 °C": {"prefactor_THz": 82.0, "log10_of_the_rate_per_second": {"r²SCAN": 8.2, "HSE06": 7.8, "DD-PBE0": 7.2, "HISS": 6.0, "HSE06, relaxed": 7.8}, "range_in_decades": 2.2}}}], "barriers_of_the_other_hops_that_were_found,_in_r²SCAN_at_the_lower_cutoff_eV": [0.78, 1.09, 1.22, 1.76, 2.42]}, {"charge": "0", "start": {"it_is": "a peroxide ion", "bonds": ["O–O at 1.502 Å"], "its_anions": [{"atom": "O", "its_metals_(and_how_many_O_each_has)": "Ga at 1.90 Å (4 O), Zn at 2.08 Å (4 O)", "Bader_charge_e": -0.71}, {"atom": "O", "its_metals_(and_how_many_O_each_has)": "Zn at 1.92 Å (4 O), Zn at 1.98 Å (4 O)", "Bader_charge_e": -0.69}]}, "other_charges'_lowest_forms,_with_electrons_at_the_conduction_edge": {"−1": {"away_Å": 1.8, "over_this_start,_with_that_move_but_no_barrier_eV": {"r²SCAN": -0.53, "HSE06": -0.49, "DD-PBE0": -0.97, "HISS": -0.76, "HSE06, relaxed": -0.53}}, "−2": {"away_Å": 2.2, "over_this_start,_with_that_move_but_no_barrier_eV": {"r²SCAN": -1.71, "HSE06": -2.1, "DD-PBE0": -3.11, "HISS": -2.8, "HSE06, relaxed": -2.14}}}, "search": "36 relaxations at neighbouring places, 13 NEBs and 17 saddles, some of which may be the same", "hops": [{"hop": "the O–O bond passes to another pair of O", "saddles_on_the_way": 2, "film's_change": {"furthest_move": "O by 1.61 Å", "move_over_0.5_Å": "3 O and 3 Zn", "bonds_broken": "3 Zn–O", "bonds_made": "1 Zn–O"}, "saddle": {"its_unstable_mode_moves_most": "O", "bonds": ["O–O at 1.896 Å", "O–O at 1.942 Å"], "its_anions": [{"atom": "O", "its_metals_(and_how_many_O_each_has)": "Ga at 1.84 Å (4 O), Zn at 2.01 Å (5 O), Zn at 2.23 Å (5 O)", "Bader_charge_e": -1.02}, {"atom": "O", "its_metals_(and_how_many_O_each_has)": "Ga at 1.86 Å (4 O), Ga at 2.09 Å (5 O), Zn at 2.13 Å (4 O)", "Bader_charge_e": -1.07}, {"atom": "O", "its_metals_(and_how_many_O_each_has)": "Zn at 2.01 Å (4 O), Zn at 2.07 Å (5 O), Zn at 2.48 Å (5 O)", "Bader_charge_e": -0.65}], "moving_O's_metals": "Zn at 2.01 Å (4 O), Zn at 2.07 Å (5 O), Zn at 2.48 Å (5 O)", "atoms_within_3.5_Å_of_the_moving_O_xyz": "O 0.00 0.00 0.00; O -0.69 -1.58 -0.80; O 0.04 1.54 1.19; Zn 1.76 0.05 -0.96; Zn 0.31 -1.66 1.20; Zn -2.27 -0.96 0.28; Ga 0.45 2.70 -0.21; O -2.78 0.90 0.74; O 1.92 2.03 -1.13; O -1.58 -1.83 1.83; O 1.36 -0.85 2.66; Ga -0.16 -1.99 -2.51; Zn 0.62 0.84 3.11; O 1.49 -1.11 -2.74; Ga -1.81 1.91 2.08; O -1.15 3.04 -1.14; Zn -2.75 1.83 -1.02", "imaginary_wavenumber_cm⁻¹": 313}, "end": {"it_is": "a peroxide ion", "bonds": ["O–O at 1.491 Å"], "its_anions": [{"atom": "O", "its_metals_(and_how_many_O_each_has)": "Zn at 2.00 Å (4 O), Zn at 2.06 Å (4 O)", "Bader_charge_e": -0.67}, {"atom": "O", "its_metals_(and_how_many_O_each_has)": "Ga at 1.89 Å (4 O), Ga at 2.31 Å (5 O), Zn at 2.44 Å (5 O)", "Bader_charge_e": -0.76}]}, "end_over_the_start_eV": {"r²SCAN": 0.77, "HSE06": 0.81, "DD-PBE0": 0.81, "HISS": 0.82, "HSE06, relaxed": 0.81}, "barrier_eV": {"r²SCAN": 1.31, "HSE06": 1.76, "DD-PBE0": 1.89, "HISS": 2.19, "HSE06, relaxed": 1.76}, "barrier's_range_across_methods": {"eV": 0.87, "percent_of_their_mean": 49}, "zero-point_change_eV": -0.07, "rates": {"100 °C": {"prefactor_THz": 190.0, "log10_of_the_rate_per_second": {"r²SCAN": -3.5, "HSE06": -9.5, "DD-PBE0": -11.3, "HISS": -15.3, "HSE06, relaxed": -9.5}, "range_in_decades": 11.8}, "250 °C": {"prefactor_THz": 130.0, "log10_of_the_rate_per_second": {"r²SCAN": 1.5, "HSE06": -2.8, "DD-PBE0": -4.1, "HISS": -6.9, "HSE06, relaxed": -2.8}, "range_in_decades": 8.4}, "400 °C": {"prefactor_THz": 120.0, "log10_of_the_rate_per_second": {"r²SCAN": 4.2, "HSE06": 0.9, "DD-PBE0": -0.1, "HISS": -2.3, "HSE06, relaxed": 0.9}, "range_in_decades": 6.5}}}], "barriers_of_the_other_hops_that_were_found,_in_r²SCAN_at_the_lower_cutoff_eV": [1.33, 1.46, 1.67, 1.82, 1.84, 1.88], "notes": ["r²SCAN's search found a way at about 1.20 eV on which its charge or spin doesn't stay in place, and which isn't counted.", "In r²SCAN, HSE06, DD-PBE0, HISS and relaxed HSE06, another charge's lowest form lies under the top of every hop that was found, so it may sooner change its charge in a film that has free electrons. Doing so in place may take more."]}], "note_on_the_runs": "A run of rough relaxations has up to four, with the time of all and the steps of the longest.", "run_times": ["rough r²SCAN relaxations of a search, in our DFT code, 15 runs (157 atoms): 327 to 1,189 s each on 4 vCPUs (AMD EPYC, AMD EPYC 9755, Intel Xeon).", "rough r²SCAN bands, with their saddles and descents, in our DFT code, 29 runs (157 atoms): 174 to 5,010 s each on 4 vCPUs (AMD EPYC, AMD EPYC 9755, Intel Xeon).", "r²SCAN saddle search and single point, in our DFT code, 3 runs (157 atoms): 253 to 324 s each on 8 vCPUs (AMD EPYC, Intel Xeon).", "single points in HSE06, DD-PBE0, HISS, with the search for lower states, in our DFT code, 6 runs (157 atoms): 587 to 1,739 s each on 16 vCPUs (AMD EPYC, Intel Xeon 6975P-C).", "HSE06 saddle search and single point, in our DFT code, 3 runs (157 atoms): 509 to 1,457 s each on 16 vCPUs (AMD EPYC).", "r²SCAN relaxation and single point, in our DFT code, 3 runs (157 atoms): 147 to 253 s each on 8 vCPUs (AMD EPYC, AMD EPYC 9755, Intel Xeon).", "HSE06 relaxation and single point, in our DFT code, 3 runs (157 atoms): 384 to 678 s each on 16 vCPUs (AMD EPYC, AMD EPYC 9755).", "the whole cell's rough r²SCAN force constants, by finite differences, in our DFT code, 5 runs (157 atoms): 10,388 to 18,985 s each on 4 vCPUs (AMD EPYC, AMD EPYC 9755, Intel Xeon).", "the whole cell's rough r²SCAN force constants, by finite differences, in our DFT code (157 atoms): 143 s on one H100.", "single points in r²SCAN, HSE06, DD-PBE0, HISS, with the search for lower states, in our DFT code, 2 runs (157 atoms): 37 to 39 s each on one H100."]}